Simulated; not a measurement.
{"formula": "La5Si3C", "space_group": "P6_3/mcm", "property": "relaxed structure and formation energy", "method": {"name": "r²SCAN", "program": "dft", "known_error": "On alloys and other crystals with few anions or none in our tests, it missed measured formation enthalpies by 0.05 eV per atom and volumes by 1.5% on average. Its competing phases and elements may have used any of our builds. Put on one zero, their energies agreed within 0.13 meV per atom in nine of ten, but about one magnetic run in fifty ended in another state."}, "notes": ["A learned potential took the relaxation's first steps, and DFT finished it. No distortion of lower symmetry was looked for, except any that an order of spins or orbitals brings, so the crystal may be unstable against one.", "The hull is built from a list of measured and predicted phases of these elements, in the same method. Most of those were relaxed by a learned potential and then loosely by DFT, which in a few left the potential's cell as it was.", "The states at the Fermi level are averaged over about 0.1 eV.", "A label such as La1 counts that element's sites, in the structure's order.", "Our list of phases has no other structure of this formula, so none was compared."], "structure": {"cell": {"a": 8.953, "c": 7.014}, "sites": [["La", "4d", "1/3", "2/3", 0], ["La", "6g", 0.2211, 0, 0.25], ["Si", "6g", 0.5828, 0, 0.25], ["C", "2b", 0, 0, 0]], "relaxed_in": "r²SCAN", "before_relaxation": {"source": "a guess, made by putting other elements into another crystal's structure, and relaxing or resizing it with learned potentials", "space_group": "P6_3/mcm", "cell": {"a": 8.929, "c": 6.918}, "sites": [["La", "4d", "1/3", "2/3", 0], ["La", "6g", 0.2227, 0, 0.25], ["Si", "6g", 0.5872, 0, 0.25], ["C", "2b", 0, 0, 0]]}}, "values": {"formation_energy_eV_per_atom": -0.562, "energy_above_hull_meV_per_atom": 101, "cohesive_energy_eV_per_atom": 5.15, "band_gap_eV": 0.0, "states_at_fermi_level_per_eV_per_atom": 0.96, "unenhanced_sommerfeld_coefficient_mJ_per_K2_per_mol_of_atoms": 2.26, "density_g_per_cm3": 5.39, "volume_Å3_per_atom": 27.05, "magnetic_order": "none", "dimensions_of_bonding": 3, "is_polar": false, "nearest_neighbours_Å": {"La–C": 2.64, "La–Si": 3.21}, "neighbours": {"La1": "6 Si at 3.21 Å and 8 La (2 at 3.51 and 6 at 4.00 Å)", "La2": "2 C at 2.64 Å (83° apart), 5 Si (3 at 3.24 and 2 at 3.92 Å) and 10 La (2 at 3.43, 4 at 4.00 and 4 at 4.03 Å)", "Si": "9 La (4 at 3.21, 3 at 3.24 and 2 at 3.92 Å) and 2 Si at 3.81 Å", "C": "6 La at 2.64 Å [CLa₆ octahedron, angles 81 to 99°]"}, "lowest_mixture_of_other_formulas": [{"formula": "La4Si3", "space_group": "I-43d", "share_of_atoms": 0.591, "formation_energy_eV_per_atom": -0.762, "structure_is_by_analogy": true}, {"formula": "La5Si2C2", "space_group": "Pbam", "share_of_atoms": 0.36, "formation_energy_eV_per_atom": -0.548, "structure_is_by_analogy": true}, {"formula": "La4C7", "space_group": "P2_1/c", "share_of_atoms": 0.049, "formation_energy_eV_per_atom": -0.325, "structure_is_by_analogy": true}], "energy_above_that_mixture_meV_per_atom": 101}, "notes_on_the_results": {"notes": ["The formation energy is relative to double hcp La, diamond Si and graphite.", "The relaxed crystal is itself among the listed phases, one built by analogy with a form of La₅Sn₃C.", "No lower state came from starting with parallel or opposed spins."]}, "run_times": {"relaxation_and_ground_state": ["The learned potential PET-MAD, first guess at the structure, which DFT may not use (18 atoms): 9 s on 4 vCPUs (AMD EPYC).", "r²SCAN single point, 5 runs (18 atoms): from 29 s (80 k-points, light settings) to 89 s (36 k-points, spin-polarised) on 4 vCPUs (Intel Xeon), summing to 4.9 min.", "r²SCAN single point, 6 runs (18 atoms): from 16 s (252 k-points) to 49 s (80 k-points, spin-polarised, light settings) on 16 vCPUs, summing to 3.4 min.", "r²SCAN relaxation (18 atoms, 150 k-points, 5 steps): 28 s on 16 vCPUs (Intel Xeon).", "r²SCAN single point with band energies (18 atoms, 150 k-points, bands at 68 k-points): 38 s on 16 vCPUs (Intel Xeon).", "Together these used 93 vCPU-minutes."]}}